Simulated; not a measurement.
{"material": "R-3m Ba₃Nb₂O₈(0001) on Fm-3m CdF₂(111)", "family": "junctions of semiconductors and insulators", "design": {"substrate": "CdF2", "film": "Ba3Nb2O8", "fit": 1}, "method": "One abrupt interface between two stoichiometric slabs in vacuum, at 0 K, with the film strained to the substrate. Indices are on the axes of each space group's standard setting. Each crystal was relaxed beforehand in r²SCAN+rVV10 in VASP. The learned potential PET-MAD ranked its faces and endings, and with D3 chose the arrangement, and but for magnetic metals and some other magnets set the film's thinning and inner displacements and each slab's far face, which DFT holds as they are. r²SCAN+rVV10 in our DFT code (PAW, 480 eV, dipole correction) relaxed up to 6 Å on each side of the interface, and the same atoms of each slab alone, for up to three pairs of endings. The values are those of the pair with the highest work of separation less the cost of its two cuts, which is the potential's less what the bare slabs gain in DFT. Band edges are those of the unstrained bulk crystals in HSE06, plus any spin–orbit shift from r²SCAN in VASP, lined up by the atoms' potentials in each slab's middle, and followed to the interface along any field there.", "check_against_measurements": {"summary": "The valence offsets were compared with published measurements on 103 pairs, whatever face was measured, and the conduction offsets on 40, many of them derived from measured gaps. They were 0.91 and 0.93 eV off (root mean square). Half of the valence offsets were within 0.38 eV, but 19 missed by over 1 eV, and the worst by 3.9 eV. Sorted afterwards, those with a face that is said to be made neutral by a partly filled plane, or with a warning of a field, did no better than predicting no change, and those with a gap of over 6 eV were about 1.2 eV off. The work and the dipole are unchecked. About a fifth of the library was added after this comparison: most of its magnets, ordered alloys and semimetals, every crystal of over 24 atoms, and those with Pr, Nd or a noble gas.", "properties": {"valence offset": {"bar": "missed, with a mean error in a change of 0.92 eV, against a bar of 0.35 and 1.76 for predicting no change", "least_change_taken_as_resolved": "0.95 eV"}, "conduction offset": {"bar": "missed, with a mean error in a change of 0.70 eV, against a bar of 0.35 and 1.42 for predicting no change", "least_change_taken_as_resolved": "0.95 eV"}}}, "known_limit": "Our DFT code often warns that a k-mesh, which is shifted off Γ, lacks the crystal's symmetry. For 107 bulk crystals with that warning, the HSE06 gaps were within 0.1 eV of VASP's. Its effect on the slabs is untested.", "warnings": ["Nothing tests how far the two crystals would react in time, or whether this interface could be grown. Other faces, endings or oxygen contents can give very different values."], "caution": "Some of these results are doubtful; see the notes after them.", "substrate": {"formula": "CdF2", "space_group": "Fm-3m", "lattice_lengths_A": [5.378, 5.378, 5.378], "face": "(111)", "cells_in_the_ending": 1, "outer_planes_before_relaxing": "F, Cd at 0.8 Å, F at 1.6 Å", "on_the_relaxed_bare_face": "each element's outermost atom lies at a depth of 0.0 Å for F and 0.8 Å for Cd", "hse06_gap_eV": 5.22, "r2scan_rvv10_gap_without_spin_orbit_coupling_eV": 3.74, "spin_orbit_coupling_included": true, "bare_ionisation_energy_eV": 9.6, "bare_electron_affinity_eV": 4.38}, "film": {"formula": "Ba3Nb2O8", "space_group": "R-3m", "lattice_lengths_A": [6.006, 6.006, 21.349], "face": "(0001)", "cells_in_the_ending": 1, "outer_planes_before_relaxing": "Ba, O₃ at 0.7 Å, Nb at 1.3 Å, O at 2.6 Å", "on_the_relaxed_bare_face": "each element's outermost atom lies at a depth of 0.0 Å for Ba, 0.6 Å for O and 1.2 Å for Nb", "note": "The lattice lengths are the unstrained crystal's, and the bare levels the strained film's.", "hse06_gap_eV": 6.19, "r2scan_rvv10_gap_without_spin_orbit_coupling_eV": 5.24, "spin_orbit_coupling_included": true, "bare_ionisation_energy_eV": 5.29, "bare_electron_affinity_eV": -0.9}, "fit": "3 cells of Ba₃Nb₂O₈(0001) on 7 of CdF₂(111), with [10-10] along [2-31], in 87.7 Å² and 243 atoms; the film is strained by −3.3% and −3.3% in the plane and +2.5% along its normal", "values": {"valence_offset_eV": 1.75, "conduction_offset_eV": 2.72, "work_of_separation_J_per_m2": 0.63, "shortest_distance_across_A": 2.21, "interface_dipole_eV": -2.56, "alignment": "staggered (type II), with the lower conduction edge in CdF₂ and the higher valence edge in Ba₃Nb₂O₈"}, "standard_errors": {}, "definitions": {"valence_offset_eV": "The film's valence edge less the substrate's.", "conduction_offset_eV": "The film's conduction edge less the substrate's.", "work_of_separation_J_per_m2": "The energy to part the interface into two relaxed slabs, with the film still strained.", "shortest_distance_across_A": "The shortest distance between an atom of the substrate and one of the film.", "interface_dipole_eV": "How far joining raises the film's levels against the substrate's, from where a common vacuum level puts them."}, "search": ["the learned potential PET-MAD, with D3's dispersion, relaxed 32 placings, and has a work of separation of 0.65 J/m² for this one", "CdF₂ ends, before relaxing and in one cell of its face, in F, Cd at 0.8 Å, F at 1.6 Å", "Ba₃Nb₂O₈ ends, before relaxing and in one cell of its face, in Ba, O₃ at 0.7 Å, Nb at 1.3 Å, O at 2.6 Å"], "other_endings": [], "bonding": "shortest distance across 2.21 Å (O–Cd, the film's atom first); contacts within 1.17 times their covalent radii and 0.7 Å of both atoms' shortest: O–Cd 3.4 per nm² at 2.21–2.23 Å, Ba–F 6.8 per nm² at 2.65–2.85 Å", "structure": {"cell_A": [[-1.902, 9.881, 0.0], [-7.606, -6.587, 0.0], [0.0, 0.0, 53.76]], "symbols": "F Cd F F Cd F F Cd F F Cd F F Cd F F Cd F F Cd F F Cd F F Cd F F Cd F F Cd F F Cd F F Cd F F Cd F F Cd F F Cd F F Cd F F Cd F F Cd F F Cd F F Cd F F Cd F F Cd F F Cd F F Cd F F Cd F F Cd F F Cd F F Cd F F Cd F F Cd F F Cd F F Cd F F Cd F F Cd F F Cd F F Cd F F Cd F F Cd F F Cd F F Cd F F Cd F Ba O O O Nb O Ba O Nb O O O Ba Ba O O O Nb O Ba O Nb O O O Ba Ba O O O Nb O Ba O Nb O O O Ba Ba O O O Nb O Ba O Nb O O O Ba Ba O O O Nb O Ba O Nb O O O Ba Ba O O O Nb O Ba O Nb O O O Ba Ba O O O Nb O Ba O Nb O O O Ba Ba O O O Nb O Ba O Nb O O O Ba Ba O O O Nb O Ba O Nb O O O Ba", "substrate_atoms": 126, "positions_from_the_learned_potential_A": [[-7.6, 0.0, 6.94], [-3.8, -2.19, 7.72], [-5.7, -1.1, 8.52], [-3.8, -2.19, 10.06], [-5.7, -1.1, 10.82], [-7.61, -0.0, 11.61], [-5.7, -1.1, 13.15], [-7.61, -0.0, 13.92], [-3.8, -2.2, 14.7], [-7.61, -0.0, 16.25], [-3.8, -2.2, 17.03], [-5.7, -1.1, 17.8], [-3.79, -2.2, 19.38], [-5.71, -1.08, 20.1], [-7.62, -0.0, 21.0], [-5.7, -1.06, 22.56], [-5.66, -3.28, 23.12], [-3.72, -2.25, 24.06], [-7.6, -6.58, 6.94], [-5.7, 1.1, 7.72], [-7.6, 2.2, 8.52], [-5.7, 1.1, 10.06], [-7.61, 2.2, 10.82], [-1.9, 9.88, 11.61], [-7.61, 2.2, 13.15], [-7.61, -6.59, 13.92], [-5.7, 1.1, 14.7], [-7.61, -6.59, 16.25], [-5.7, 1.1, 17.03], [-7.61, 2.2, 17.8], [-5.72, 1.09, 19.39], [-7.62, 2.18, 20.1], [-9.49, 3.29, 20.92], [-7.63, 2.18, 22.59], [-7.6, -0.0, 23.32], [-5.62, 1.2, 24.14], [-5.7, 3.3, 6.94], [-1.9, 1.1, 7.72], [-3.8, 2.2, 8.52], [-1.9, 1.1, 10.06], [-3.8, 2.2, 10.82], [-5.71, 3.29, 11.61], [-3.8, 2.2, 13.15], [-5.7, 3.29, 13.92], [-1.9, 1.1, 14.7], [-5.7, 3.29, 16.25], [-1.9, 1.1, 17.03], [-3.8, 2.2, 17.8], [-1.9, 1.09, 19.4], [-3.81, 2.19, 20.09], [-5.75, 3.27, 20.9], [-3.82, 2.17, 22.43], [-3.77, -0.01, 23.21], [-1.91, 1.1, 24.03], [-5.7, -3.29, 6.94], [-3.8, 4.39, 7.72], [-5.7, 5.49, 8.52], [-3.8, 4.39, 10.06], [-5.7, 5.49, 10.82], [-5.71, -3.29, 11.61], [-5.7, 5.49, 13.15], [-5.7, -3.29, 13.92], [-3.8, 4.39, 14.7], [-5.7, -3.29, 16.25], [-3.8, 4.39, 17.03], [-5.7, 5.49, 17.8], [-3.81, 4.38, 19.38], [-5.7, 5.49, 20.06], [-5.69, -3.26, 20.89], [-5.69, 5.48, 22.42], [-5.75, 3.31, 23.14], [-3.9, 4.25, 24.11], [-1.9, 3.3, 6.94], [-7.6, 4.39, 7.72], [-7.6, -4.39, 8.52], [-7.61, 4.39, 10.06], [-7.61, -4.39, 10.82], [-1.9, 3.29, 11.61], [-7.61, -4.39, 13.15], [-1.9, 3.29, 13.92], [-7.61, 4.39, 14.7], [-1.9, 3.29, 16.25], [-7.61, 4.39, 17.03], [-7.61, -4.39, 17.8], [-7.61, 4.4, 19.38], [-7.61, -4.38, 20.08], [-1.91, 3.33, 20.91], [-7.62, -4.35, 22.43], [-7.61, -6.52, 23.2], [-7.65, 4.51, 24.05], [-3.8, 6.59, 6.94], [-7.6, -2.19, 7.72], [-1.9, 5.49, 8.52], [-7.61, -2.19, 10.06], [-1.9, 5.49, 10.82], [-3.8, 6.59, 11.61], [-1.9, 5.49, 13.15], [-3.8, 6.59, 13.92], [-7.61, -2.2, 14.7], [-3.8, 6.59, 16.25], [-7.61, -2.2, 17.03], [-1.9, 5.49, 17.8], [-7.6, -2.18, 19.39], [-1.89, 5.49, 20.1], [-3.76, 6.56, 20.91], [-1.9, 5.46, 22.61], [-1.93, 3.26, 23.2], [-7.53, -2.27, 24.13], [-3.8, 0.0, 6.94], [-1.9, 7.69, 7.72], [-1.9, -1.1, 8.52], [-1.9, 7.69, 10.06], [-1.9, -1.1, 10.82], [-3.8, -0.0, 11.61], [-1.9, -1.1, 13.15], [-3.8, 0.0, 13.92], [-1.9, 7.69, 14.7], [-3.8, 0.0, 16.25], [-1.9, 7.69, 17.03], [-1.9, -1.1, 17.8], [-1.89, 7.68, 19.39], [-1.89, -1.1, 20.09], [-3.81, -0.03, 20.92], [-1.88, -1.1, 22.46], [-3.82, 6.54, 23.16], [-1.99, 7.69, 24.12], [-5.45, 5.6, 46.82], [-8.19, -2.31, 46.2], [-5.23, -2.33, 46.23], [-6.73, -4.89, 46.2], [-4.19, -0.99, 45.55], [-5.48, 5.6, 44.34], [-6.7, -3.17, 44.08], [-4.21, -1.01, 43.69], [-1.65, 1.21, 42.48], [-5.18, -3.75, 41.81], [-7.99, -4.22, 41.82], [-6.99, -1.56, 41.81], [-4.19, -0.98, 41.13], [-6.72, -3.18, 39.64], [-5.73, -0.41, 38.95], [-2.92, 0.07, 38.96], [-3.91, -2.6, 38.96], [-1.65, 1.21, 38.29], [-6.73, -3.18, 37.04], [-4.18, -0.98, 36.74], [-7.36, 0.12, 36.44], [-6.72, -3.18, 35.18], [-2.65, -1.56, 34.51], [-5.46, -2.02, 34.52], [-4.45, 0.64, 34.51], [-7.36, 0.12, 33.83], [-4.19, -0.98, 32.34], [-5.09, -3.7, 31.66], [-7.99, -4.32, 31.66], [-7.08, -1.5, 31.66], [-6.73, -3.18, 30.98], [-4.38, -0.75, 29.83], [-7.37, 0.09, 29.37], [-6.73, -3.23, 29.13], [-4.3, -0.98, 27.97], [-5.98, -0.89, 27.26], [-3.2, 0.3, 27.22], [-3.6, -2.59, 27.49], [-6.73, -3.33, 26.57], [-7.35, 0.11, 46.82], [-2.48, -1.22, 46.2], [-9.04, 2.06, 46.23], [-2.93, 6.09, 46.2], [-7.99, 3.4, 45.55], [-7.38, 0.11, 44.34], [-2.9, 7.81, 44.08], [-8.02, 3.38, 43.69], [-5.45, 5.61, 42.48], [-8.99, 0.64, 41.81], [-4.19, 6.76, 41.82], [-1.28, -0.46, 41.81], [-7.99, 3.41, 41.13], [-2.92, 7.8, 39.64], [-7.63, -5.9, 38.95], [-6.73, 4.46, 38.96], [-7.71, 1.79, 38.96], [-5.45, 5.61, 38.29], [-2.93, 7.8, 37.04], [-7.99, 3.41, 36.74], [-1.66, 1.22, 36.44], [-2.92, 7.8, 35.18], [-6.45, 2.83, 34.51], [-9.26, 2.37, 34.52], [-6.35, -4.85, 34.51], [-1.65, 1.21, 33.83], [-7.99, 3.41, 32.34], [-8.89, 0.69, 31.66], [-4.19, 6.66, 31.66], [-1.37, -0.41, 31.66], [-2.92, 7.8, 30.98], [-7.87, 3.38, 29.81], [-1.68, 1.2, 29.3], [-2.9, 7.92, 29.14], [-7.93, 3.35, 27.94], [-0.13, 0.34, 27.27], [-6.89, 4.69, 27.27], [-7.2, 1.8, 27.3], [-3.09, 7.85, 26.61], [-1.64, 1.21, 46.82], [-6.29, 3.17, 46.2], [-3.33, 3.16, 46.23], [-4.83, 0.6, 46.2], [-2.28, 4.5, 45.55], [-1.68, 1.21, 44.34], [-4.8, 2.32, 44.08], [-2.31, 4.48, 43.69], [-7.36, 0.12, 42.48], [-3.28, 1.74, 41.81], [-6.09, 1.27, 41.82], [-5.09, 3.93, 41.81], [-2.29, 4.51, 41.13], [-4.82, 2.31, 39.64], [-3.82, 5.08, 38.95], [-8.63, -1.03, 38.96], [-2.01, 2.89, 38.96], [-7.36, 0.12, 38.29], [-4.83, 2.31, 37.04], [-2.28, 4.51, 36.74], [-5.46, 5.61, 36.44], [-4.82, 2.31, 35.18], [-8.35, -2.66, 34.51], [-3.55, 3.47, 34.52], [-2.55, 6.13, 34.51], [-5.46, 5.6, 33.83], [-2.29, 4.51, 32.34], [-3.19, 1.79, 31.66], [-6.09, 1.17, 31.66], [-5.18, 3.99, 31.66], [-4.82, 2.31, 30.97], [-2.17, 4.66, 29.82], [-5.49, 5.5, 29.39], [-4.71, 2.43, 29.13], [-2.26, 4.6, 27.95], [-3.96, 4.86, 27.34], [-1.28, 5.97, 27.26], [-1.69, 2.97, 27.27], [-4.7, 2.41, 26.55]], "relaxed_positions_A": [[-7.6, 0.0, 6.94], [-3.8, -2.19, 7.72], [-5.7, -1.1, 8.52], [-3.8, -2.19, 10.06], [-5.7, -1.1, 10.82], [-7.61, -0.0, 11.61], [-5.7, -1.1, 13.15], [-7.61, 0.0, 13.92], [-3.8, -2.2, 14.7], [-7.61, 0.0, 16.25], [-3.8, -2.2, 17.03], [-5.7, -1.1, 17.8], [-3.81, -2.17, 19.35], [-5.72, -1.05, 20.17], [-7.59, 0.0, 20.84], [-5.47, -1.19, 22.54], [-5.72, -3.27, 23.08], [-3.4, -2.14, 24.22], [-7.6, -6.58, 6.94], [-5.7, 1.1, 7.72], [-7.6, 2.2, 8.52], [-5.7, 1.1, 10.06], [-7.61, 2.2, 10.82], [-1.9, 9.88, 11.61], [-7.61, 2.2, 13.15], [-7.61, -6.59, 13.92], [-5.7, 1.1, 14.7], [-7.61, -6.59, 16.25], [-5.7, 1.1, 17.03], [-7.61, 2.2, 17.8], [-5.67, 1.12, 19.35], [-7.6, 2.16, 20.16], [-9.5, 3.31, 20.88], [-7.58, 2.42, 22.51], [-7.48, 0.07, 25.23], [-5.55, 1.17, 24.24], [-5.7, 3.3, 6.94], [-1.9, 1.1, 7.72], [-3.8, 2.2, 8.52], [-1.9, 1.1, 10.06], [-3.8, 2.2, 10.82], [-5.71, 3.29, 11.61], [-3.8, 2.2, 13.15], [-5.7, 3.29, 13.92], [-1.9, 1.1, 14.7], [-5.7, 3.29, 16.25], [-1.9, 1.1, 17.03], [-3.8, 2.2, 17.8], [-1.89, 1.1, 19.33], [-3.78, 2.2, 20.1], [-5.66, 3.33, 20.86], [-3.78, 2.17, 22.44], [-3.73, -0.01, 23.23], [-1.87, 1.11, 24.06], [-5.7, -3.29, 6.94], [-3.8, 4.39, 7.72], [-5.7, 5.49, 8.52], [-3.8, 4.39, 10.06], [-5.7, 5.49, 10.82], [-5.71, -3.29, 11.61], [-5.7, 5.49, 13.15], [-5.7, -3.29, 13.92], [-3.8, 4.39, 14.7], [-5.7, -3.29, 16.25], [-3.8, 4.39, 17.03], [-5.7, 5.49, 17.8], [-3.77, 4.41, 19.35], [-5.69, 5.5, 20.08], [-5.69, -3.31, 20.84], [-5.69, 5.52, 22.49], [-5.7, 3.3, 23.1], [-3.91, 4.16, 24.16], [-1.9, 3.3, 6.94], [-7.6, 4.39, 7.72], [-7.6, -4.39, 8.52], [-7.61, 4.39, 10.06], [-7.61, -4.39, 10.82], [-1.9, 3.29, 11.61], [-7.61, -4.39, 13.15], [-1.9, 3.29, 13.92], [-7.61, 4.39, 14.7], [-1.9, 3.29, 16.25], [-7.61, 4.39, 17.03], [-7.61, -4.39, 17.8], [-7.59, 4.37, 19.35], [-7.6, -4.4, 20.08], [-1.89, 3.28, 20.89], [-7.62, -4.38, 22.41], [-7.57, -6.55, 23.21], [-7.73, 4.65, 24.17], [-3.8, 6.59, 6.94], [-7.6, -2.19, 7.72], [-1.9, 5.49, 8.52], [-7.61, -2.19, 10.06], [-1.9, 5.49, 10.82], [-3.8, 6.59, 11.61], [-1.9, 5.49, 13.15], [-3.8, 6.59, 13.92], [-7.61, -2.2, 14.7], [-3.8, 6.59, 16.25], [-7.61, -2.2, 17.03], [-1.9, 5.49, 17.8], [-7.59, -2.22, 19.34], [-1.84, 5.5, 20.16], [-3.81, 6.6, 20.86], [-2.05, 5.39, 22.51], [-1.89, 3.29, 23.22], [-7.58, -2.34, 24.2], [-3.8, 0.0, 6.94], [-1.9, 7.69, 7.72], [-1.9, -1.1, 8.52], [-1.9, 7.69, 10.06], [-1.9, -1.1, 10.82], [-3.8, -0.0, 11.61], [-1.9, -1.1, 13.15], [-3.8, 0.0, 13.92], [-1.9, 7.69, 14.7], [-3.8, 0.0, 16.25], [-1.9, 7.69, 17.03], [-1.9, -1.1, 17.8], [-1.91, 7.69, 19.35], [-1.89, -1.08, 20.09], [-3.77, 0.01, 20.9], [-1.82, -1.07, 22.42], [-3.74, 6.6, 23.11], [-1.93, 7.8, 24.21], [-5.56, 5.55, 46.57], [-8.3, -2.36, 45.96], [-5.35, -2.38, 45.99], [-6.84, -4.93, 45.96], [-4.3, -1.03, 45.31], [-5.59, 5.55, 44.09], [-6.81, -3.22, 43.84], [-4.33, -1.06, 43.45], [-1.76, 1.17, 42.23], [-5.29, -3.8, 41.57], [-8.1, -4.27, 41.57], [-7.1, -1.6, 41.57], [-4.3, -1.03, 40.89], [-6.84, -3.23, 39.39], [-5.84, -0.46, 38.71], [-3.04, 0.02, 38.71], [-4.02, -2.65, 38.72], [-1.76, 1.17, 38.04], [-6.84, -3.22, 36.79], [-4.3, -1.03, 36.49], [-7.47, 0.07, 36.19], [-6.83, -3.22, 34.94], [-2.76, -1.6, 34.27], [-5.57, -2.07, 34.28], [-4.56, 0.59, 34.27], [-7.47, 0.07, 33.59], [-4.3, -1.03, 32.1], [-5.2, -3.75, 31.41], [-8.11, -4.37, 31.42], [-7.19, -1.55, 31.42], [-6.84, -3.22, 30.74], [-4.81, -0.82, 29.47], [-7.48, 0.07, 29.31], [-6.85, -3.37, 28.9], [-4.61, -1.03, 27.64], [-6.21, -1.01, 26.69], [-3.34, 0.15, 26.99], [-3.95, -2.67, 27.27], [-6.78, -3.68, 26.36], [-7.46, 0.06, 46.57], [-2.6, -1.26, 45.96], [-9.15, 2.01, 45.99], [-3.04, 6.05, 45.96], [-8.1, 3.36, 45.31], [-7.49, 0.06, 44.09], [-3.01, 7.76, 43.84], [-8.13, 3.33, 43.45], [-5.57, 5.56, 42.23], [-9.1, 0.59, 41.57], [-4.3, 6.71, 41.57], [-1.4, -0.51, 41.57], [-8.1, 3.36, 40.89], [-3.03, 7.75, 39.39], [-7.74, -5.95, 38.71], [-6.84, 4.41, 38.71], [-7.82, 1.74, 38.72], [-5.57, 5.56, 38.04], [-3.04, 7.75, 36.79], [-8.1, 3.36, 36.49], [-1.77, 1.17, 36.19], [-3.03, 7.75, 34.94], [-6.56, 2.79, 34.27], [-9.37, 2.32, 34.28], [-6.47, -4.9, 34.27], [-1.76, 1.17, 33.59], [-8.1, 3.36, 32.1], [-9.01, 0.64, 31.41], [-4.3, 6.61, 31.42], [-1.48, -0.45, 31.42], [-3.03, 7.76, 30.75], [-7.9, 2.92, 29.48], [-1.78, 1.16, 29.08], [-3.12, 7.88, 28.9], [-7.93, 3.11, 27.64], [-0.1, 0.32, 27.02], [-6.83, 4.47, 27.16], [-7.17, 1.66, 26.76], [-3.46, 7.92, 26.37], [-1.75, 1.16, 46.57], [-6.4, 3.13, 45.96], [-3.44, 3.11, 45.99], [-4.94, 0.56, 45.96], [-2.4, 4.46, 45.31], [-1.79, 1.16, 44.09], [-4.91, 2.27, 43.84], [-2.43, 4.43, 43.45], [-7.47, 0.07, 42.23], [-3.39, 1.69, 41.57], [-6.2, 1.22, 41.57], [-5.2, 3.89, 41.57], [-2.4, 4.46, 40.89], [-4.93, 2.26, 39.39], [-3.94, 5.03, 38.71], [-8.74, -1.08, 38.71], [-2.12, 2.84, 38.72], [-7.47, 0.07, 38.04], [-4.94, 2.27, 36.79], [-2.39, 4.46, 36.49], [-5.57, 5.56, 36.19], [-4.93, 2.27, 34.94], [-8.46, -2.7, 34.27], [-3.67, 3.42, 34.28], [-2.66, 6.08, 34.27], [-5.57, 5.56, 33.59], [-2.4, 4.46, 32.1], [-3.3, 1.74, 31.41], [-6.2, 1.12, 31.42], [-5.29, 3.94, 31.42], [-4.93, 2.26, 30.74], [-2.06, 4.84, 29.47], [-5.56, 5.51, 29.23], [-4.75, 2.39, 28.9], [-2.26, 4.72, 27.63], [-3.98, 5.01, 27.17], [-1.39, 6.1, 26.73], [-1.86, 3.02, 27.01], [-4.57, 2.54, 26.35]], "largest_force_eV_per_A": 0.047}, "notes_on_the_results": {"warnings": ["The joined cell has rearranged, moving an atom of Cd in CdF₂ by 2.0 Å, and another search could end elsewhere.", "The crystals have begun to react or mix, and the values include that. These atoms have lost at least half of their shortest bonds to their own crystal, and are bonded to the other: 1 Cd of CdF₂ (from F to O)."]}, "run_times": ["structure search with the learned potential PET-MAD and D3 (243 atoms): 1,210 s on 16 vCPUs (AMD EPYC).", "r²SCAN+rVV10 potentials and edges of a bulk crystal in our DFT code, 2 runs (3 to 13 atoms): 6 to 8 s each on 16 vCPUs (AMD EPYC).", "HSE06 band edges of a bulk crystal in our DFT code, 2 runs (3 to 13 atoms): 5 to 11 s each on 16 vCPUs (AMD EPYC).", "r²SCAN+rVV10 relaxation of a slab in our DFT code, 3 runs (117 to 243 atoms): 86 to 2,293 s each on 16 vCPUs (AMD EPYC, Intel Xeon).", "r²SCAN+rVV10 single point of a slab in our DFT code (243 atoms): 564 s on 60 vCPUs (Intel Xeon).", "r²SCAN+rVV10 single point of a slab in our DFT code, 2 runs (117 to 126 atoms): 138 to 212 s each on 16 vCPUs (Intel Xeon)."]}